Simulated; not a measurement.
{"formula": "Ca3Gd4O9", "space_group": "R3", "property": "surface energy and band edges", "of": {"face": "(0 1 -1 2)", "terminations": ["O, with Ca at 0.24 Å, O at 0.59 Å and Gd at 0.85 Å beneath it as cut", "Ca, with O at 0.25 Å, O at 0.82 Å, Ca at 1.09 Å, O at 1.49 Å and Gd at 1.67 Å beneath it as cut"]}, "method": {"name": "r²SCAN on a slab", "program": "dft"}, "notes": ["The cut breaks 11.3 Ca–O (2.27 to 2.75 Å) and 5.6 Gd–O (2.21 to 2.26 Å) bonds per nm², for the two new faces together.", "The slab's two sides differ, so its energy and stress are their means, and any pair of numbers is in the order of the terminations.", "The slab is bare and stoichiometric. A learned potential (PET-OMat, with Tb for Gd) chose its cut.", "The remaining notes are on the crystal's structure and ground state.", "The gap in r²SCAN is typically 20 to 30% too narrow, by our tests.", "r²SCAN can choose the wrong magnetic order, or give one to a crystal that really has none."], "caution": "Some of these results are doubtful; see the notes after them.", "structure": {"cell": {"a": 5.839, "c": 25.449}, "sites": [["Ca", "3a", 0, 0, 0], ["Ca", "3a", 0, 0, 0.1812], ["Ca", "3a", 0, 0, 0.5652], ["Gd", "3a", 0, 0, 0.3083], ["Gd", "3a", 0, 0, 0.4352], ["Gd", "3a", 0, 0, 0.7425], ["Gd", "3a", 0, 0, 0.8732], ["O", "9b", 0.023, 0.6506, 0.0372], ["O", "9b", 0.0411, 0.3372, 0.9236], ["O", "9b", 0.0436, 0.7079, 0.485]], "relaxed_in": "r²SCAN", "starting_structure": "a guess, made by putting other elements into a known structure and scaling its cell", "slab": {"atoms": 160, "thickness_A": 23.5, "surface_cell": {"a": 5.84, "b": 18.26, "gamma": 90.0}}}, "values": {"mean_surface_energy_J_per_m2": null, "ionisation_energy_eV": null, "electron_affinity_eV": null}, "ground_state": {"method": "r²SCAN", "program": "dft", "energy_above_hull_meV_per_atom": 143, "magnetic_order": "antiferromagnetic", "kind_of_order_is_decided_in_this_method": false}, "notes_on_the_results": {"notes": ["As cut, the slab has an electric field inside, from a polar cut or from charge that passes between its sides, and it wasn't relaxed. Another termination of this face needn't have one. Such a field tilts a slab's levels, and makes its energy depend on its thickness. So its figures are unreliable, and none is given as a value.", "The remaining notes are on the crystal's structure and ground state.", "The crystal's relaxation moved far from the starting structure.", "The magnetic order is undecided, since the lowest states are too close to rank with confidence.", "The gap depends on the order: in r²SCAN and on the same k-points, another state, with a net moment of 14.0 μB per formula unit, has a gap that is 0.17 eV narrower."], "on_the_method": {"known_error": "None applies, since it gives no value."}}, "run_times": {"this_property": ["The learned potential PET-OMat, first guess at the structure, which DFT may not use (32 atoms): 10 s on 4 vCPUs (AMD EPYC).", "The learned potential PET-OMat, screening and relaxations of candidate slabs, 7 runs: from 10 s (at most 96 atoms) to 6.1 min (at most 200 atoms, 8 faces) on 16 vCPUs, summing to 20 min.", "r²SCAN single point, 28 runs (spin-polarised): from 21 s (32 atoms, 32 k-points) to 26 min (160 atoms, 8 k-points, cell with vacuum) on 16 vCPUs, summing to 2.6 h.", "r²SCAN single point, 8 runs (spin-polarised, cell with vacuum): from 16 min to 51 min (both of those: 160 atoms, 30 k-points) on 32 vCPUs, summing to 3.6 h.", "r²SCAN relaxation in a fixed cell, 5 runs (3 k-points, spin-polarised, cell with vacuum): from 92 s (96 atoms, 6 steps) to 8.9 min (160 atoms, 11 steps) on 16 vCPUs, summing to 27 min.", "r²SCAN relaxation in a fixed cell, 2 runs (spin-polarised, cell with vacuum): 6.7 min (192 atoms, 3 k-points, 7 steps) and 23 min (160 atoms, 14 k-points, 6 steps) on 32 vCPUs (AMD EPYC).", "r²SCAN single point with band energies, 2 runs (spin-polarised, cell with vacuum): 14 min (160 atoms, 10 k-points, bands at 22 k-points) and 45 min (192 atoms, 5 k-points, bands at 14 k-points) on 16 vCPUs.", "r²SCAN single point with band energies (160 atoms, 30 k-points, bands at 14 k-points, spin-polarised, cell with vacuum): 22 min on 32 vCPUs (AMD EPYC).", "r²SCAN single point with band energies (32 atoms, 16 k-points, bands at 1 k-point, spin-polarised): 35 s on 4 vCPUs (Intel Xeon).", "HSE06 single point with band energies (32 atoms, 16 k-points, bands at 1 k-point, spin-polarised): 1.9 min on 16 vCPUs (AMD EPYC).", "HSE06 single point (96 atoms, 4 k-points, spin-polarised, cell with vacuum): 6.9 min on 32 vCPUs (AMD EPYC).", "Together these used 219 vCPU-hours.", "These runs were for 9 cuts of its faces together."]}}